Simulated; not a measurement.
{"formula": "SrPd(PO4)2", "space_group": "C2/c", "property": "elastic stiffness", "method": {"name": "r²SCAN, from the stresses under strains of about 1% with the atoms relaxed, at 0 K", "program": "dft", "known_error": "In our tests of r²SCAN on semiconductors and insulators without moments, the bulk modulus was typically 6% from the measured one (167 crystals), and the shear modulus 4%, mostly too high (57)."}, "notes": ["The constants are the independent ones, in Voigt's notation, with x along a and y in the plane of a and b.", "The first three moduli are a polycrystal's, as Hill's means of Reuss's and Voigt's bounds, and they give the sound speeds and the Debye temperature. The hydrostatic bulk modulus is a single crystal's, in the limit of zero pressure. The minimum conductivity is Cahill's estimate of what vibrations alone would carry in the same solid fully disordered, at high temperature, and isn't the crystal's.", "An elastically stable crystal can still have unstable vibrations.", "The remaining notes are on the crystal's structure and ground state.", "In our tests on compounds of Rh, Ir, Pd, Pt or Au with oxygen or a halogen, the gap in r²SCAN was typically 30 to 50% narrower than HSE06's, which may itself be too wide."], "values": {"bulk_modulus_GPa": 80.3, "shear_modulus_GPa": 45.4, "young_modulus_GPa": 115, "poisson_ratio": 0.26, "elastically_stable": true, "elastic_constants_GPa": {"C11": 99.8, "C12": 68.6, "C13": 37.2, "C22": 204, "C23": 67.7, "C33": 147, "C44": 59.2, "C55": 36.9, "C66": 52.4, "C15": 13.5, "C25": 11.6, "C35": 11.7, "C46": 16.8}, "density_g_per_cm3": 4.18, "hydrostatic_bulk_modulus_GPa": 72.1, "bulk_modulus_bounds_GPa": [72.1, 88.6], "shear_modulus_bounds_GPa": [42.7, 48.1], "universal_anisotropy_index": 0.87, "bulk_over_shear_modulus": 1.77, "young_moduli_along_x_y_z_GPa": [72.9, 143, 121], "linear_compressibilities_along_x_y_z_per_TPa": [8.36, 0.8, 4.71], "longitudinal_sound_speed_km_per_s": 5.8, "transverse_sound_speed_km_per_s": 3.29, "mean_sound_speed_km_per_s": 3.66, "debye_temperature_K": 467, "minimum_lattice_thermal_conductivity_W_per_m_K": 1.3}, "structure": {"cell": {"a": 16.363, "b": 5.175, "c": 7.976, "beta": 115.53}, "sites": [["Sr", "4e", 0, 0.685, 0.25], ["Pd", "4c", 0.25, 0.25, 0], ["P", "8f", 0.1473, 0.2401, 0.2645], ["O", "8f", 0.0548, 0.2784, 0.1062], ["O", "8f", 0.1429, 0.022, 0.8601], ["O", "8f", 0.1603, 0.4607, 0.4089], ["O", "8f", 0.2305, 0.2344, 0.2252]], "relaxed_in": "r²SCAN", "starting_structure": "a guess, made by putting other elements into another crystal's structure, and relaxing or resizing it with learned potentials"}, "ground_state": {"method": "r²SCAN", "program": "dft", "energy_above_hull_meV_per_atom": 4, "magnetic_order": "none"}, "run_times": {"this_property": ["r²SCAN relaxation in a fixed cell for the elastic constants, 9 runs (24 atoms, 72 k-points): from 11 s (3 steps) to 32 s (6 steps) on 16 vCPUs (AMD EPYC), summing to 3.2 min."]}}